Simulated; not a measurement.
{"material": "F-43m GaAs(110) on I4/mmm Na₂HgO₂(110)", "family": "junctions of semiconductors and insulators", "design": {"substrate": "Na2HgO2", "film": "GaAs", "fit": 1}, "method": "One abrupt interface between two stoichiometric slabs in vacuum, at 0 K, with the film strained to the substrate. Indices are on the axes of each space group's standard setting. Each crystal was relaxed beforehand in r²SCAN+rVV10 in VASP. The learned potential PET-MAD ranked its faces and endings, and with D3 chose the arrangement, and but for magnetic metals and some other magnets set the film's thinning and inner displacements and each slab's far face, which DFT holds as they are. r²SCAN+rVV10 in our DFT code (PAW, 480 eV, dipole correction) relaxed up to 6 Å on each side of the interface, and the same atoms of each slab alone, for up to three pairs of endings. The values are those of the pair with the highest work of separation less the cost of its two cuts, which is the potential's less what the bare slabs gain in DFT. Band edges are those of the unstrained bulk crystals in HSE06, plus any spin–orbit shift from r²SCAN in VASP, lined up by the atoms' potentials in each slab's middle, and followed to the interface along any field there.", "check_against_measurements": {"summary": "The valence offsets were compared with published measurements on 103 pairs, whatever face was measured, and the conduction offsets on 40, many of them derived from measured gaps. They were 0.91 and 0.93 eV off (root mean square). Half of the valence offsets were within 0.38 eV, but 19 missed by over 1 eV, and the worst by 3.9 eV. Sorted afterwards, those with a face that is said to be made neutral by a partly filled plane, or with a warning of a field, did no better than predicting no change, and those with a gap of over 6 eV were about 1.2 eV off. The work and the dipole are unchecked. About a fifth of the library was added after this comparison: most of its magnets, ordered alloys and semimetals, every crystal of over 24 atoms, and those with Pr, Nd or a noble gas.", "properties": {"valence offset": {"bar": "missed, with a mean error in a change of 0.92 eV, against a bar of 0.35 and 1.76 for predicting no change", "least_change_taken_as_resolved": "0.95 eV"}, "conduction offset": {"bar": "missed, with a mean error in a change of 0.70 eV, against a bar of 0.35 and 1.42 for predicting no change", "least_change_taken_as_resolved": "0.95 eV"}}}, "known_limit": "Our DFT code often warns that a k-mesh, which is shifted off Γ, lacks the crystal's symmetry. For 107 bulk crystals with that warning, the HSE06 gaps were within 0.1 eV of VASP's. Its effect on the slabs is untested.", "warnings": ["Nothing tests how far the two crystals would react in time, or whether this interface could be grown. Other faces, endings or oxygen contents can give very different values."], "caution": "Some of these results are doubtful; see the notes after them.", "substrate": {"formula": "Na2HgO2", "space_group": "I4/mmm", "lattice_lengths_A": [3.349, 3.349, 13.312], "face": "(110)", "cells_in_the_ending": 1, "outer_planes_before_relaxing": "Na₂HgO₂, Na₂HgO₂ at 2.4 Å", "on_the_relaxed_bare_face": "each element's outermost atom lies at a depth of 0.0 Å for Hg, 0.0 Å for O and 0.1 Å for Na", "hse06_gap_eV": 2.79, "r2scan_rvv10_gap_without_spin_orbit_coupling_eV": 1.97, "spin_orbit_coupling_included": true, "bare_ionisation_energy_eV": 5.68, "bare_electron_affinity_eV": 2.89}, "film": {"formula": "GaAs", "space_group": "F-43m", "lattice_lengths_A": [5.65, 5.65, 5.65], "face": "(110)", "cells_in_the_ending": 1, "outer_planes_before_relaxing": "GaAs, GaAs at 2.0 Å", "on_the_relaxed_bare_face": "each element's outermost atom lies at a depth of 0.0 Å for As and 0.6 Å for Ga", "note": "The lattice lengths are the unstrained crystal's, and the bare levels the strained film's.", "hse06_gap_eV": 1.31, "r2scan_rvv10_gap_without_spin_orbit_coupling_eV": 1.02, "spin_orbit_coupling_included": true, "bare_ionisation_energy_eV": 5.22, "bare_electron_affinity_eV": 3.91}, "fit": "4 cells of GaAs(110) on 3 of Na₂HgO₂(110), with [1-1-2] along [1-1-1], in 94.6 Å² and 216 atoms; the film is strained by +2.7% and +2.0% in the plane and −1.1% along its normal", "values": {"valence_offset_eV": 2.61, "conduction_offset_eV": 1.12, "work_of_separation_J_per_m2": 0.6, "shortest_distance_across_A": 1.86, "interface_dipole_eV": 2.14, "alignment": "staggered (type II), with the lower conduction edge in Na₂HgO₂ and the higher valence edge in GaAs"}, "standard_errors": {}, "definitions": {"valence_offset_eV": "The film's valence edge less the substrate's.", "conduction_offset_eV": "The film's conduction edge less the substrate's.", "work_of_separation_J_per_m2": "The energy to part the interface into two relaxed slabs, with the film still strained.", "shortest_distance_across_A": "The shortest distance between an atom of the substrate and one of the film.", "interface_dipole_eV": "How far joining raises the film's levels against the substrate's, from where a common vacuum level puts them."}, "search": ["the learned potential PET-MAD, with D3's dispersion, relaxed 32 placings, and has a work of separation of 0.65 J/m² for this one", "Na₂HgO₂ ends, before relaxing and in one cell of its face, in Na₂HgO₂, Na₂HgO₂ at 2.4 Å", "GaAs ends, before relaxing and in one cell of its face, in GaAs, GaAs at 2.0 Å"], "other_endings": [], "bonding": "shortest distance across 1.86 Å (Ga–O, the film's atom first); contacts within 1.17 times their covalent radii and 0.7 Å of both atoms' shortest: Ga–O 3.2 per nm² at 1.86–1.96 Å, As–Hg 2.1 per nm² at 2.58–2.91 Å, As–Na 5.3 per nm² at 2.87–3.27 Å", "structure": {"cell_A": [[2.368, 6.656, 0.0], [-11.841, 6.656, 0.0], [0.0, 0.0, 56.0]], "symbols": "Na Na Hg O O Na Na Hg O O Na Na Hg O O Na Na Hg O O Na Na Hg O O Na Na Hg O O Na Na Hg O O Na Na Hg O O Na Na Hg O O Na Na Hg O O Na Na Hg O O Na Na Hg O O Na Na Hg O O Na Na Hg O O Na Na Hg O O Na Na Hg O O Na Na Hg O O Na Na Hg O O Na Na Hg O O Na Na Hg O O Na Na Hg O O Na Na Hg O O Na Na Hg O O Na Na Hg O O Ga As Ga As Ga As Ga As Ga As Ga As Ga As Ga As Ga As Ga As Ga As Ga As Ga As Ga As Ga As Ga As Ga As Ga As Ga As Ga As Ga As Ga As Ga As Ga As Ga As Ga As Ga As Ga As Ga As Ga As Ga As Ga As Ga As Ga As Ga As Ga As Ga As Ga As Ga As Ga As Ga As Ga As Ga As Ga As Ga As Ga As Ga As Ga As", "substrate_atoms": 120, "positions_from_the_learned_potential_A": [[-7.1, 4.26, 7.36], [-7.1, 9.05, 7.36], [-4.73, 6.65, 7.24], [-4.74, 8.63, 7.3], [-7.1, 11.34, 7.31], [-7.1, 10.96, 9.71], [-4.74, 9.01, 9.71], [-7.1, 6.66, 9.71], [-7.11, 8.64, 9.71], [-7.1, 4.67, 9.71], [-7.1, 4.29, 12.09], [-7.1, 9.02, 12.09], [-4.74, 6.66, 12.09], [-4.74, 8.65, 12.09], [-7.1, 11.32, 12.09], [-7.1, 10.95, 14.45], [-4.74, 9.02, 14.45], [-7.1, 6.66, 14.45], [-7.1, 8.65, 14.45], [-7.1, 4.66, 14.45], [-7.1, 4.29, 16.82], [-7.1, 9.02, 16.82], [-4.74, 6.66, 16.82], [-4.74, 8.65, 16.82], [-7.1, 11.32, 16.82], [-7.1, 10.95, 19.19], [-4.74, 9.02, 19.19], [-7.1, 6.66, 19.19], [-7.1, 8.65, 19.19], [-7.1, 4.66, 19.19], [-7.13, 4.39, 21.49], [-7.12, 9.0, 21.44], [-4.77, 6.69, 21.53], [-4.86, 8.69, 21.58], [-7.34, 11.26, 21.92], [-6.11, 11.33, 25.25], [-4.55, 9.29, 23.78], [-6.68, 6.96, 24.19], [-6.4, 8.88, 24.99], [-6.96, 5.07, 23.62], [-9.47, 10.91, 7.36], [0.0, 2.4, 7.36], [-9.47, 6.65, 7.24], [-9.47, 8.63, 7.3], [0.0, 4.68, 7.31], [0.0, 4.31, 9.71], [-9.47, 9.01, 9.71], [-11.84, 6.66, 9.71], [-0.0, 1.98, 9.71], [-9.47, 11.33, 9.71], [-9.47, 10.95, 12.09], [-0.0, 2.37, 12.09], [-9.47, 6.66, 12.09], [-9.47, 8.65, 12.09], [-0.0, 4.66, 12.09], [-0.0, 4.29, 14.45], [-9.47, 9.02, 14.45], [0.0, 0.0, 14.45], [0.0, 2.0, 14.45], [-9.47, 11.32, 14.45], [-9.47, 10.95, 16.82], [-0.0, 2.37, 16.82], [-9.47, 6.66, 16.82], [-9.47, 8.65, 16.82], [-0.0, 4.66, 16.82], [-0.0, 4.29, 19.19], [-9.47, 9.02, 19.19], [0.0, 0.0, 19.19], [0.0, 2.0, 19.19], [-9.47, 11.32, 19.19], [-9.53, 10.92, 21.43], [0.06, 2.35, 21.56], [-9.55, 6.59, 22.04], [-9.4, 8.61, 22.02], [0.1, 4.63, 21.89], [-0.4, 4.36, 24.4], [-8.33, 10.07, 23.92], [-11.22, 7.47, 25.2], [-0.82, 2.29, 25.31], [-8.22, 12.14, 25.25], [-2.37, 4.26, 7.36], [-2.37, 9.05, 7.36], [0.01, 6.65, 7.24], [-2.37, 1.97, 7.3], [-4.73, 4.68, 7.31], [-4.74, 4.31, 9.71], [-2.37, 2.35, 9.71], [-2.37, 6.66, 9.71], [-2.37, 8.64, 9.71], [-2.37, 4.67, 9.71], [-2.37, 4.29, 12.09], [-2.37, 9.02, 12.09], [-0.0, 6.66, 12.09], [-2.37, 2.0, 12.09], [-4.74, 4.66, 12.09], [-4.74, 4.29, 14.45], [-2.37, 2.37, 14.45], [-2.37, 6.66, 14.45], [-2.37, 8.65, 14.45], [-2.37, 4.66, 14.45], [-2.37, 4.29, 16.82], [-2.37, 9.02, 16.82], [-0.0, 6.66, 16.82], [-2.37, 2.0, 16.82], [-4.74, 4.66, 16.82], [-4.74, 4.29, 19.19], [-2.37, 2.37, 19.19], [-2.37, 6.66, 19.19], [-2.37, 8.65, 19.19], [-2.37, 4.66, 19.19], [-2.34, 4.33, 21.59], [-2.35, 9.04, 21.45], [0.13, 6.63, 21.77], [-2.2, 1.96, 21.66], [-4.7, 4.7, 21.47], [-4.75, 4.34, 23.82], [-2.62, 2.45, 23.92], [-2.5, 6.72, 23.91], [-2.43, 8.69, 23.67], [-2.56, 4.74, 23.95], [-8.06, 4.98, 48.11], [-5.47, 9.29, 48.76], [-6.54, 8.55, 46.65], [-6.52, 6.06, 46.57], [-7.75, 5.21, 44.59], [-5.37, 9.37, 44.61], [-6.55, 8.55, 42.63], [-6.53, 6.06, 42.63], [-7.74, 5.22, 40.65], [-5.35, 9.39, 40.65], [-6.55, 8.55, 38.67], [-6.53, 6.06, 38.67], [-7.74, 5.22, 36.7], [-5.35, 9.39, 36.7], [-6.55, 8.55, 34.72], [-6.53, 6.06, 34.72], [-7.74, 5.22, 32.74], [-5.35, 9.39, 32.74], [-6.54, 8.55, 30.73], [-6.53, 6.06, 30.8], [-7.78, 5.21, 28.87], [-5.37, 9.4, 28.71], [-6.78, 8.46, 26.85], [-6.52, 6.0, 26.94], [-10.43, 8.31, 48.11], [-10.21, 5.96, 48.76], [-8.91, 11.87, 46.65], [-8.89, 9.39, 46.57], [-10.11, 8.54, 44.59], [-10.1, 6.04, 44.61], [-8.92, 11.88, 42.63], [-8.9, 9.39, 42.63], [-10.1, 8.55, 40.65], [-10.09, 6.06, 40.65], [-8.92, 11.88, 38.67], [-8.9, 9.39, 38.67], [-10.1, 8.55, 36.7], [-10.09, 6.06, 36.7], [-8.92, 11.88, 34.72], [-8.9, 9.39, 34.72], [-10.1, 8.55, 32.74], [-10.09, 6.06, 32.74], [-8.93, 11.86, 30.76], [-8.91, 9.36, 30.76], [-10.15, 8.49, 28.8], [-10.14, 5.99, 28.76], [-9.11, 11.65, 26.86], [-9.14, 9.16, 26.71], [-0.96, 4.98, 48.11], [-0.74, 2.63, 48.76], [-1.8, 1.89, 46.65], [0.59, 6.06, 46.57], [-0.64, 5.21, 44.59], [-0.63, 2.71, 44.61], [-1.82, 1.89, 42.63], [0.57, 6.06, 42.63], [-0.63, 5.22, 40.65], [-0.61, 2.73, 40.65], [-1.82, 1.89, 38.67], [0.57, 6.06, 38.67], [-0.63, 5.22, 36.7], [-0.61, 2.73, 36.7], [-1.82, 1.89, 34.72], [0.57, 6.06, 34.72], [-0.63, 5.22, 32.74], [-0.61, 2.73, 32.74], [-1.83, 1.9, 30.76], [0.58, 6.06, 30.78], [-0.54, 5.23, 28.74], [-0.6, 2.74, 28.83], [-1.81, 1.85, 26.89], [0.46, 6.02, 26.69], [-3.33, 8.31, 48.11], [-3.11, 5.96, 48.76], [-4.17, 5.22, 46.65], [-4.15, 2.73, 46.57], [-3.01, 8.54, 44.59], [-3.0, 6.04, 44.61], [-4.18, 5.22, 42.63], [-4.17, 2.73, 42.63], [-3.0, 8.55, 40.65], [-2.98, 6.06, 40.65], [-4.18, 5.22, 38.67], [-4.17, 2.73, 38.67], [-3.0, 8.55, 36.7], [-2.98, 6.06, 36.7], [-4.18, 5.22, 34.72], [-4.17, 2.73, 34.72], [-3.0, 8.55, 32.74], [-2.98, 6.06, 32.74], [-4.18, 5.22, 30.78], [-4.19, 2.74, 30.76], [-2.97, 8.61, 28.71], [-2.88, 6.13, 28.86], [-4.36, 5.0, 27.36], [-4.18, 2.72, 26.68]], "relaxed_positions_A": [[-7.1, 4.26, 7.36], [-7.1, 9.05, 7.36], [-4.73, 6.65, 7.24], [-4.74, 8.63, 7.3], [-7.1, 11.34, 7.31], [-7.1, 10.96, 9.71], [-4.74, 9.01, 9.71], [-7.1, 6.66, 9.71], [-7.11, 8.64, 9.71], [-7.1, 4.67, 9.71], [-7.1, 4.29, 12.09], [-7.1, 9.02, 12.09], [-4.74, 6.66, 12.09], [-4.74, 8.65, 12.09], [-7.1, 11.32, 12.09], [-7.1, 10.95, 14.45], [-4.74, 9.02, 14.45], [-7.1, 6.66, 14.45], [-7.1, 8.65, 14.45], [-7.1, 4.66, 14.45], [-7.1, 4.29, 16.82], [-7.1, 9.02, 16.82], [-4.74, 6.66, 16.82], [-4.74, 8.65, 16.82], [-7.1, 11.32, 16.82], [-7.1, 10.95, 19.19], [-4.74, 9.02, 19.19], [-7.1, 6.66, 19.19], [-7.1, 8.65, 19.19], [-7.1, 4.66, 19.19], [-7.16, 4.37, 21.5], [-7.12, 9.01, 21.47], [-4.79, 6.68, 21.54], [-4.87, 8.67, 21.57], [-7.33, 11.27, 21.78], [-6.13, 11.38, 25.34], [-4.55, 9.27, 23.84], [-6.76, 6.97, 24.18], [-6.44, 8.88, 24.97], [-7.03, 5.09, 23.59], [-9.47, 10.91, 7.36], [0.0, 2.4, 7.36], [-9.47, 6.65, 7.24], [-9.47, 8.63, 7.3], [0.0, 4.68, 7.31], [0.0, 4.31, 9.71], [-9.47, 9.01, 9.71], [-11.84, 6.66, 9.71], [-0.0, 1.98, 9.71], [-9.47, 11.33, 9.71], [-9.47, 10.95, 12.09], [0.0, 2.37, 12.09], [-9.47, 6.66, 12.09], [-9.47, 8.65, 12.09], [0.0, 4.66, 12.09], [0.0, 4.29, 14.45], [-9.47, 9.02, 14.45], [0.0, 0.0, 14.45], [0.0, 2.0, 14.45], [-9.47, 11.32, 14.45], [-9.47, 10.95, 16.82], [0.0, 2.37, 16.82], [-9.47, 6.66, 16.82], [-9.47, 8.65, 16.82], [0.0, 4.66, 16.82], [0.0, 4.29, 19.19], [-9.47, 9.02, 19.19], [0.0, 0.0, 19.19], [0.0, 2.0, 19.19], [-9.47, 11.32, 19.19], [-9.55, 10.93, 21.45], [0.05, 2.33, 21.63], [-9.5, 6.59, 21.98], [-9.39, 8.61, 21.97], [0.06, 4.62, 21.74], [-0.44, 4.27, 24.54], [-8.27, 10.18, 23.97], [-10.54, 7.83, 25.41], [-0.78, 2.15, 25.23], [-8.25, 12.24, 25.15], [-2.37, 4.26, 7.36], [-2.37, 9.05, 7.36], [0.01, 6.65, 7.24], [-2.37, 1.97, 7.3], [-4.73, 4.68, 7.31], [-4.74, 4.31, 9.71], [-2.37, 2.35, 9.71], [-2.37, 6.66, 9.71], [-2.37, 8.64, 9.71], [-2.37, 4.67, 9.71], [-2.37, 4.29, 12.09], [-2.37, 9.02, 12.09], [0.0, 6.66, 12.09], [-2.37, 2.0, 12.09], [-4.74, 4.66, 12.09], [-4.74, 4.29, 14.45], [-2.37, 2.37, 14.45], [-2.37, 6.66, 14.45], [-2.37, 8.65, 14.45], [-2.37, 4.66, 14.45], [-2.37, 4.29, 16.82], [-2.37, 9.02, 16.82], [0.0, 6.66, 16.82], [-2.37, 2.0, 16.82], [-4.74, 4.66, 16.82], [-4.74, 4.29, 19.19], [-2.37, 2.37, 19.19], [-2.37, 6.66, 19.19], [-2.37, 8.65, 19.19], [-2.37, 4.66, 19.19], [-2.36, 4.31, 21.61], [-2.37, 9.04, 21.46], [0.05, 6.61, 21.7], [-2.24, 1.93, 21.6], [-4.72, 4.7, 21.46], [-4.77, 4.33, 23.89], [-2.61, 2.39, 23.93], [-2.49, 6.69, 23.87], [-2.43, 8.64, 23.62], [-2.56, 4.71, 23.91], [-8.07, 4.97, 48.09], [-5.48, 9.28, 48.74], [-6.54, 8.54, 46.63], [-6.52, 6.05, 46.55], [-7.75, 5.2, 44.57], [-5.37, 9.36, 44.59], [-6.55, 8.54, 42.6], [-6.54, 6.05, 42.6], [-7.74, 5.21, 40.63], [-5.35, 9.38, 40.63], [-6.55, 8.54, 38.65], [-6.54, 6.05, 38.65], [-7.74, 5.21, 36.67], [-5.35, 9.38, 36.67], [-6.55, 8.54, 34.7], [-6.54, 6.05, 34.7], [-7.74, 5.21, 32.72], [-5.35, 9.38, 32.72], [-6.53, 8.55, 30.71], [-6.53, 6.06, 30.77], [-7.78, 5.23, 28.83], [-5.34, 9.42, 28.7], [-6.69, 8.45, 26.86], [-6.46, 6.01, 26.91], [-10.43, 8.3, 48.09], [-10.21, 5.95, 48.74], [-8.91, 11.87, 46.63], [-8.89, 9.38, 46.55], [-10.12, 8.53, 44.57], [-10.11, 6.04, 44.59], [-8.92, 11.87, 42.6], [-8.9, 9.38, 42.6], [-10.11, 8.54, 40.63], [-10.09, 6.05, 40.63], [-8.92, 11.87, 38.65], [-8.9, 9.38, 38.65], [-10.11, 8.54, 36.67], [-10.09, 6.05, 36.67], [-8.92, 11.87, 34.7], [-8.9, 9.38, 34.7], [-10.11, 8.54, 32.72], [-10.09, 6.05, 32.72], [-8.93, 11.86, 30.74], [-8.89, 9.37, 30.75], [-10.2, 8.48, 28.88], [-10.15, 5.99, 28.71], [-9.16, 11.85, 26.72], [-9.02, 9.31, 26.88], [-0.96, 4.97, 48.09], [-0.74, 2.63, 48.74], [-1.8, 1.88, 46.63], [0.58, 6.05, 46.55], [-0.64, 5.2, 44.57], [-0.63, 2.71, 44.59], [-1.82, 1.89, 42.6], [0.57, 6.05, 42.6], [-0.63, 5.21, 40.63], [-0.62, 2.73, 40.63], [-1.82, 1.89, 38.65], [0.57, 6.05, 38.65], [-0.63, 5.21, 36.67], [-0.62, 2.73, 36.67], [-1.82, 1.89, 34.7], [0.57, 6.05, 34.7], [-0.63, 5.21, 32.72], [-0.62, 2.73, 32.72], [-1.83, 1.89, 30.75], [0.58, 6.05, 30.75], [-0.54, 5.21, 28.74], [-0.63, 2.72, 28.79], [-1.74, 1.81, 26.78], [0.4, 6.02, 26.66], [-3.33, 8.3, 48.09], [-3.11, 5.95, 48.74], [-4.17, 5.21, 46.63], [-4.15, 2.73, 46.55], [-3.01, 8.53, 44.57], [-3.0, 6.04, 44.59], [-4.19, 5.21, 42.6], [-4.17, 2.73, 42.6], [-3.0, 8.54, 40.63], [-2.98, 6.05, 40.63], [-4.19, 5.21, 38.65], [-4.17, 2.73, 38.65], [-3.0, 8.54, 36.67], [-2.98, 6.05, 36.67], [-4.19, 5.21, 34.7], [-4.17, 2.73, 34.7], [-3.0, 8.54, 32.72], [-2.98, 6.05, 32.72], [-4.18, 5.22, 30.76], [-4.18, 2.74, 30.74], [-2.94, 8.62, 28.69], [-2.86, 6.14, 28.84], [-4.31, 4.97, 27.36], [-4.15, 2.7, 26.66]], "largest_force_eV_per_A": 0.065}, "notes_on_the_results": {"warnings": ["The joined cell has rearranged, moving an atom of Hg in Na₂HgO₂ by 2.3 Å, and another search could end elsewhere."]}, "run_times": ["structure search with the learned potential PET-MAD and D3 (216 atoms): 525 s on 16 vCPUs (AMD EPYC).", "r²SCAN+rVV10 potentials and edges of a bulk crystal in our DFT code, 2 runs (2 to 5 atoms): 4 to 9 s each on 16 vCPUs (AMD EPYC, Intel Xeon).", "HSE06 band edges of a bulk crystal in our DFT code, 2 runs (2 to 5 atoms): 7 to 11 s each on 16 vCPUs (AMD EPYC, Intel Xeon).", "r²SCAN+rVV10 relaxation of a slab in our DFT code, 3 runs (96 to 216 atoms): 106 to 1,313 s each on 16 vCPUs (AMD EPYC, Intel Xeon).", "r²SCAN+rVV10 single point of a slab in our DFT code, 3 runs (96 to 216 atoms): 101 to 603 s each on 16 vCPUs (Intel Xeon)."]}